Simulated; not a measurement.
{"formula": "FrTe2O6", "space_group": "R-3m", "property": "effective masses", "method": {"name": "r²SCAN without spin–orbit coupling or phonons, as the bare bands' conductivity masses, averaged over each edge's carriers at 300 K", "program": "The DFT code and BoltzTraP2 26.3.1", "known_error": "In our tests against HSE06 with spin–orbit coupling, r²SCAN's mean masses were 8% off for the electrons of 12 semiconductors and 13% off for the holes of nine, which were mostly too light."}, "notes": ["A carrier's mass is the harmonic mean over directions.", "The distance to the next band is the least at one k-point, among the states within 0.1 eV of the edge.", "Coordinates of k are in the reciprocal axes of the conventional cell.", "The remaining notes are on the crystal's structure and ground state.", "Nearly all the compounds of Fr from which the hull is built are copies of like elements' compounds, so a missing competing phase is likelier than usual."], "values": {"electron_mass_mₑ": 0.26, "electron_masses_by_direction_mₑ": {"in the ab plane": 0.7, "along c": 0.12}, "electron_density_of_states_mass_mₑ": 0.37, "effective_density_of_conduction_states_at_300_K_per_cm3": 5.7e+18, "conduction_bottom_at": "zone-boundary point k = (0, 0, 1.5)", "distance_to_the_next_conduction_band_eV": 1.85, "hole_mass_mₑ": 0.65, "hole_masses_by_direction_mₑ": {"in the ab plane": 3.0, "along c": 0.25}, "hole_density_of_states_mass_mₑ": 4.3, "effective_density_of_valence_states_at_300_K_per_cm3": 2.2e+20, "valence_top_at": "near k = (0.17, 0.17, 1.5)", "distance_to_the_next_valence_band_eV": 1.68}, "structure": {"cell": {"a": 7.333, "c": 18.436}, "sites": [["Fr", "6c", 0, 0, 0.3767], ["Te", "3a", 0, 0, 0], ["Te", "9d", 0.5, 0, 0.5], ["O", "18h", 0.1294, 0.8706, 0.1853], ["O", "18h", 0.1353, 0.8647, 0.9344]], "relaxed_in": "r²SCAN", "starting_structure": "a guess, made by putting other elements into another crystal's structure, with its cell estimated from like compounds, by learned potentials and a fit to DFT's volumes"}, "ground_state": {"method": "r²SCAN", "program": "dft", "energy_above_hull_meV_per_atom": 0, "magnetic_order": "none"}, "notes_on_the_results": {"notes": ["The remaining notes are on the crystal's structure and ground state.", "At its size, the gap in r²SCAN is typically 20 to 40% too narrow, by our tests, and can be under half the real one."]}, "run_times": {"this_property": ["r²SCAN single point with band energies, 2 runs (18 atoms, 50 k-points): 16 s (bands at 1 k-point) and 35 s (bands at 32 k-points) on 4 vCPUs (Intel Xeon).", "r²SCAN single point with band energies, 5 runs (18 atoms, 50 k-points): from 36 s (bands at 320 k-points) to 53 s (bands at 260 k-points) on 16 vCPUs (Intel Xeon), summing to 3.6 min.", "BoltzTraP2, band interpolation and Boltzmann transport (18 atoms, 2 bands, 674 irreducible k-points): 19 s on 4 vCPUs (AMD EPYC).", "Together these used 63 vCPU-minutes."]}}